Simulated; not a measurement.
{"property": "local vibrational modes of a defect", "host": "diamond", "formula": "C", "defect": "Ge on a site of C paired with O on a site of C", "symbol": "Ge_C–O_C", "charge": "-2", "space_group_of_the_host": "Fd-3m", "series": ["Local modes of O on a site of C paired with another defect, in diamond", "Local modes of Ge_C–O_C in diamond, by charge", "Local modes of Ge_C–O_C(-2) across hosts"], "method": "Every value is calculated by DFT, and not measured, in the plane-wave PAW program VASP 6.6.1, and is in the meta-GGA r²SCAN unless it's under another method's name. The cell has 96 sites, on the lattice of r²SCAN in our DFT code, with one mean-value k-point, a cutoff of 500 eV and the PAW files C_GW_new, Ge_d and O_GW_new. Its charge has a uniform background, and its forces no correction for that. Each run began with a rough one in PBEsol, from neutral atoms, whose mismatch in charge can set off a BRMIX warning there. The form and spin that it starts from were the lowest at this charge in HSE06, in a search of many sites, shapes and spins in our DFT code, on an earlier build, and in further relaxations that bettered it, in which this charge is stable for some Fermi levels. That leaves out states whose carrier spreads into the host's bands. Such a search misses a lower form in about 4% of cases. r²SCAN relaxed that start, and moved the light atom (O#1) by ±0.02 Å along three axes. The other force constants began as the perfect supercell's in r²SCAN, with guessed springs for new bonds. Those that a local mode needs were then calculated, by further moves along it, until at least 95% of it lay along calculated moves. That analysis is by our own code. To compare methods, the screened hybrid HSE06 and the GGAs PBEsol and RPBE were each set to relax the defect in that cell, and to move it there along the highest of those modes, up to three (only the highest of a degenerate set), allowing for a small change in their shape. All keep that one lattice. Each method's own would change its values. There is no dispersion term, spin–orbit coupling, temperature or zero-point expansion of the lattice.", "lab_check": "For modes of heavier atoms, r²SCAN passed a check against 45 measured lines in semiconductors, with none in an oxide. It found no mode for one. Its harmonic values of the rest were 2.0% off on average and 9% at worst, and its changes between defects in one host were 8% off, with the right sign in 269 of the 270 that were over 3%. HSE06 was about 2% off, and PBEsol and RPBE 3 to 4% too low. Over both H and heavier atoms, 45 isotope shifts were 4.6% off. Most of the measured lines were read in abstracts, reviews and tables, and no mode in a gap of the host's bands was among them.", "known_error": "In 95 defects in oxides, nitrides and other crystals with wide gaps, a cell of about twice this size changed local modes by 0.5% on average and 2.6% at most, but for one that relaxed otherwise. A 2×2×2 k-mesh changed those of about 120 defects by 0.2% on average and 3% at most. Harder PAW files at 950 eV changed 115 defects' modes by 0.5% on average and 7% at most. Moving every atom changed three defects' by at most 0.2%. A mode near a band's edge can count as local in one cell and not in another, and one can be missed if it's weakly localised, above all in a gap, or if it lies mostly on a displaced neighbour. Under 1,000 cm⁻¹ HSE06's values, which come from its forces, are now and then rough. ", "definitions": "A local mode here lies outside the perfect crystal's phonon bands (over 1% above their top, or in a gap and 2.5% clear of them), and has at least 30% of its kinetic energy on the light atoms and their neighbours. The defect's other atoms may have modes of their own, which are given apart, and only where they were calculated and lie over 2% above the bands. The point group is that of the atoms within about 3 Å of the defect, to 0.05 Å. Modes that it makes degenerate are given as one, at their mean, since the cell's shape and its k-points can split them, and can lower the point group too. Wavenumbers are harmonic unless they're called anharmonic, and are for each element's commonest isotope. Whether a mode shows in infrared absorption or Raman scattering isn't calculated. A light atom's force constants and own wavenumbers are with every other atom held, along its three principal axes, and aren't lines of a spectrum. Its quartiles are those of the wavenumbers among which its kinetic energy along that axis is shared once all atoms move. Inside the host's bands these are rough, since they rest mostly on the perfect crystal's force constants, and are no sharp lines. A small v is a vacancy.", "notes": ["The O has left its site for the middle of a C–C bond, and the other guest has moved towards the emptied site, so the pair's name fits poorly.", "The defect's name may not fit its relaxed structure. The values are those of the structure that is given."], "structure_in_r²SCAN": {"shape": "One Ge lies 0.59 Å from a 4-fold site of C, with 6 C at 1.91 to 2.11 Å and 1 O at 2.28 Å. One O lies 0.80 Å from a 4-fold site of C, with 2 C at 1.28 to 1.30 Å. Those two atoms are 2.28 Å apart. Of the host's other atoms, these have drawn apart: C–C from 1.54 to 2.29 Å.", "point_group": "Cs", "atoms_Å": {"O#1": "0.000 0.000 0.000", "C#2": "0.335 -0.317 1.190", "C#3": "-0.885 0.905 -0.315", "Ge#4": "1.587 -1.578 0.429", "C#5": "-0.747 -1.063 1.811", "C#6": "1.078 0.768 1.813"}, "largest_force_left_eV/Å": 0.005}, "electrons_in_r²SCAN": {"net_spin_μB": 0, "least_gap_within_one_spin_at_the_k_point_eV": 3.35, "energies_of_other_net_spins_above_it_unrelaxed_eV": {"2 μB": 3.39}}, "top_of_the_host's_phonon_bands_in_r²SCAN": "1349 cm⁻¹, from the force constants of a perfect cell of 216 sites.", "local_modes": [{"r²SCAN_wavenumber_cm⁻¹": 1735, "degeneracy": 1, "lies": "29% above the host's phonon bands", "motion": "O#1 moves to and fro between C#2 and C#3, lengthening one distance as it shortens the other: an asymmetric stretch.", "shares_of_its_kinetic_energy": {"O#1": 0.53, "C#2": 0.36, "C#3": 0.08}, "moves_for_a_longest_of_1": {"O#1": "-0.44 0.45 -0.77", "C#2": "0.21 -0.21 0.91", "C#3": "0.31 -0.32 0.12", "C#5": "0.05 0.01 -0.03", "C#6": "0.00 -0.05 -0.03"}, "changes_of_bonds_with_those_moves": {"O#1–C#2": 1.91, "O#1–C#3": -1.26}, "direction_of_O#1's_move": "15° from a ⟨111⟩ direction", "isotopes_in_r²SCAN": [{"change": "¹⁸O in place of ¹⁶O at O#1", "wavenumber_cm⁻¹": 1684, "shift_cm⁻¹": -51.0}, {"change": "¹³C in place of ¹²C at C#2", "wavenumber_cm⁻¹": 1712, "shift_cm⁻¹": -23.4}], "by_method_cm⁻¹": {"r²SCAN": 1735, "HSE06": 1775, "PBEsol": 1713, "RPBE": 1706}, "methods'_range_as_%_of_their_mean": 3.9}, {"r²SCAN_wavenumber_cm⁻¹": 1436, "degeneracy": 1, "lies": "6% above the host's phonon bands", "motion": "It mainly stretches C#3–O#1.", "shares_of_its_kinetic_energy": {"C#3": 0.42, "C#2": 0.23, "O#1": 0.11, "C#5": 0.03}, "moves_for_a_longest_of_1": {"O#1": "0.30 -0.31 -0.13", "C#2": "0.13 -0.19 0.71", "C#3": "-0.69 0.70 -0.19", "C#5": "0.14 0.09 -0.20", "C#6": "-0.05 -0.10 -0.17"}, "changes_of_bonds_with_those_moves": {"O#1–C#2": 0.71, "O#1–C#3": 1.38}, "isotopes_in_r²SCAN": [{"change": "¹⁸O in place of ¹⁶O at O#1", "wavenumber_cm⁻¹": 1428, "shift_cm⁻¹": -8.6}], "by_method_cm⁻¹": {"r²SCAN": 1436, "HSE06": 1461, "PBEsol": 1409, "RPBE": 1409}, "methods'_range_as_%_of_their_mean": 3.7}, {"r²SCAN_wavenumber_cm⁻¹": 1421, "degeneracy": 1, "lies": "5% above the host's phonon bands", "motion": "It's mostly a motion of other atoms, with under a tenth of its kinetic energy on O#1.", "shares_of_its_kinetic_energy": {"C#2": 0.42, "C#5": 0.25, "C#6": 0.23}, "moves_for_a_longest_of_1": {"C#2": "0.72 0.70 0.02", "C#3": "-0.07 0.00 0.00", "C#5": "-0.60 -0.38 0.31", "C#6": "-0.33 -0.60 -0.29"}, "by_method_cm⁻¹": {"r²SCAN": 1421, "HSE06": 1442, "PBEsol": 1406, "RPBE": 1413}, "methods'_range_as_%_of_their_mean": 2.5}], "modes_above_the_bands_on_the_defect's_other_atoms": [{"r²SCAN_wavenumber_cm⁻¹": 1397, "atom_with_the_largest_share": "C (20%), 3.3 Å from the nearest light atom, with C at 1.48 Å, C at 1.50 Å, C at 1.54 Å and C at 1.54 Å"}, {"r²SCAN_wavenumber_cm⁻¹": 1380, "atom_with_the_largest_share": "C (20%), 3.3 Å from the nearest light atom, with C at 1.48 Å, C at 1.51 Å, C at 1.55 Å and C at 1.56 Å"}], "light_atoms_in_r²SCAN": [{"atom": "O#1", "neighbours_Å": {"C#2": 1.276, "C#3": 1.304}, "angle_between_them_°": 125, "principal_axes": [{"axis": "0.48 -0.48 0.74", "force_constant_eV/Å²": 111.7, "own_wavenumber_cm⁻¹": 1378, "quartiles_cm⁻¹": [700, 1740, 1740]}, {"axis": "-0.51 0.53 0.68", "force_constant_eV/Å²": 42.3, "own_wavenumber_cm⁻¹": 848, "quartiles_cm⁻¹": [500, 690, 980]}, {"axis": "0.72 0.70 0.00", "force_constant_eV/Å²": 9.64, "own_wavenumber_cm⁻¹": 405, "quartiles_cm⁻¹": [280, 280, 290]}]}], "bonds_by_method_Å": {"mean from O#1 to C#2 and C#3": {"r²SCAN": 1.29, "HSE06": 1.288, "PBEsol": 1.296, "RPBE": 1.298}}, "host_crystal": {"primitive_cell_Å": ["0.0000 1.7799 -1.7799", "-1.7799 -1.7799 0.0000", "0.0000 1.7799 1.7799"], "supercell_matrices": {"96 sites": [[2, 4, 4], [0, 4, 1], [-2, 0, 3]]}}, "run_times": ["r²SCAN relaxation, force constants and local modes, in VASP, in the small cell (96 atoms): 1,395 s on 16 vCPUs (AMD EPYC).", "HSE06 relaxation and displacements, in VASP, in the small cell (96 atoms): 1,155 s on 16 vCPUs (Intel Xeon).", "PBEsol relaxation and displacements, in VASP, in the small cell (96 atoms): 281 s on 16 vCPUs (Intel Xeon).", "RPBE relaxation and displacements, in VASP, in the small cell (96 atoms): 296 s on 16 vCPUs (AMD EPYC).", "r²SCAN single point at another spin, in VASP, in the small cell (96 atoms): 74 s on 16 vCPUs (AMD EPYC)."]}